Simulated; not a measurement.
{"material": "amorphous Si₇₃Y₂₇ oxynitride with 32% N", "family": "silicate, aluminate and oxynitride glasses", "design": {"Al": 0, "Mg": 0, "Sr": 0, "La": 0, "Y": 27, "Sc": 0, "Ta": 0, "Ti": 0, "nitrogen": 32}, "nominal_atomic_percent": {"Si": 27.99, "Y": 10.35, "O": 41.92, "N": 19.73}, "method": "One small cell of this glass, which a learned potential quenched from the melt. r²SCAN in the DFT code relaxed the atoms without spin, in a cell whose volume the potential had set, and HSE06 was run on the result. A gap lies between a cell's highest filled and lowest empty levels at Γ, so tail and defect states count. The formation energy is from the elements' crystals and O₂ and N₂ molecules, with no correction. The quench is many orders of magnitude faster than any real melt's, and the glass has no hydrogen or pores, so a deposited film may be denser or lighter. This composition may crystallise, unmix or lose nitrogen when it is really melted.", "check_against_measurements": "None of these values has been checked against measurements.", "atoms_in_the_cell": {"N": 15, "O": 33, "Si": 21, "Y": 9}, "shows_crystalline_order": false, "formation_energy_ev_per_atom": -2.54, "r2scan_gap_ev": 3.889, "hse06_gap_ev": 4.812, "relaxation": {"converged": true, "steps": 9, "energy_change_ev": -0.154, "largest_force_left_ev_per_angstrom": 0.041}, "structure_from_the_learned_potential": {"cubic_cell_side_angstrom": 10.056, "positions_angstrom": {"N": [[2.427, 1.664, 9.492], [8.403, 8.021, 8.874], [8.557, 4.662, 8.843], [5.118, 0.716, 0.272], [1.476, 6.354, 2.224], [4.525, 0.081, 4.322], [7.449, 6.019, 0.887], [7.407, 3.79, 3.033], [2.933, 2.415, 4.208], [6.934, 1.602, 4.723], [6.239, 3.349, 10.015], [9.29, 3.909, 1.403], [5.218, 2.25, 2.562], [0.52, 9.747, 8.599], [8.912, 6.053, 3.323]], "O": [[2.185, 6.821, 8.469], [3.358, 7.674, 3.787], [9.777, 4.421, 6.376], [9.43, 8.424, 6.404], [0.097, 8.154, 3.978], [3.382, 3.809, 6.415], [9.748, 2.115, 9.531], [5.973, 5.525, 8.665], [4.243, 6.767, 7.089], [8.406, 0.561, 7.328], [1.17, 0.014, 5.342], [3.512, 4.193, 8.983], [1.066, 2.131, 7.257], [5.298, 3.894, 4.734], [4.811, 8.797, 1.999], [3.221, 9.213, 7.254], [4.104, 6.021, 1.792], [5.052, 1.383, 6.666], [2.857, 9.089, 0.175], [1.092, 4.179, 9.375], [2.955, 0.818, 2.031], [2.91, 5.075, 4.077], [7.179, 8.871, 1.086], [2.521, 3.571, 1.414], [7.603, 1.574, 1.52], [6.491, 9.182, 6.059], [9.483, 7.823, 1.369], [1.72, 7.362, 6.026], [5.992, 7.666, 4.008], [5.349, 8.087, 9.529], [9.633, 2.247, 3.497], [7.672, 6.146, 6.524], [7.384, 3.489, 6.792]], "Si": [[0.872, 1.324, 8.686], [2.492, 3.339, 9.913], [5.853, 0.523, 5.479], [2.923, 7.667, 7.165], [3.892, 1.377, 3.231], [8.138, 5.103, 2.208], [8.344, 4.769, 7.105], [3.333, 0.542, 0.448], [4.731, 8.542, 3.582], [6.036, 2.039, 1.024], [0.725, 8.559, 5.448], [6.231, 2.867, 3.825], [8.517, 2.629, 2.367], [9.604, 3.707, 9.785], [3.016, 6.335, 2.918], [3.68, 3.8, 4.814], [9.106, 9.271, 7.884], [0.068, 7.044, 2.741], [5.629, 9.158, 0.673], [8.055, 7.66, 0.447], [7.029, 4.823, 9.713]], "Y": [[4.125, 6.24, 9.777], [1.07, 8.086, 9.902], [7.902, 7.502, 4.807], [8.92, 2.038, 5.862], [5.35, 3.316, 7.733], [6.245, 7.606, 7.586], [2.823, 1.044, 6.236], [1.684, 4.819, 7.285], [1.206, 3.814, 2.987]]}}, "structure_relaxed_by_dft": {"cubic_cell_side_angstrom": 10.056, "positions_angstrom": {"N": [[2.423, 1.68, 9.443], [8.32, 8.051, 8.906], [8.552, 4.673, 8.827], [5.128, 0.703, 0.286], [1.487, 6.374, 2.259], [4.527, 0.091, 4.306], [7.426, 6.005, 0.888], [7.429, 3.758, 3.01], [2.947, 2.422, 4.174], [6.948, 1.585, 4.718], [6.23, 3.353, 9.997], [9.296, 3.899, 1.366], [5.246, 2.247, 2.553], [0.497, 9.716, 8.63], [8.903, 6.015, 3.331]], "O": [[2.264, 6.887, 8.553], [3.348, 7.674, 3.868], [9.874, 4.575, 6.434], [9.382, 8.422, 6.43], [0.068, 8.106, 4.029], [3.383, 3.761, 6.404], [9.744, 2.115, 9.495], [5.992, 5.523, 8.648], [4.198, 6.71, 7.007], [8.39, 0.558, 7.354], [1.173, 10.021, 5.361], [3.521, 4.206, 8.939], [0.999, 2.045, 7.198], [5.305, 3.887, 4.735], [4.699, 8.777, 1.988], [3.311, 9.231, 7.257], [4.137, 5.974, 1.933], [5.056, 1.402, 6.643], [2.84, 9.152, 0.162], [1.092, 4.19, 9.29], [2.955, 0.884, 1.991], [2.856, 5.072, 4.145], [7.123, 8.834, 1.16], [2.524, 3.61, 1.337], [7.627, 1.561, 1.48], [6.468, 9.167, 6.05], [9.458, 7.803, 1.394], [1.702, 7.38, 6.128], [5.993, 7.681, 3.946], [5.301, 8.055, 9.566], [9.669, 2.238, 3.442], [7.651, 6.169, 6.533], [7.47, 3.523, 6.727]], "Si": [[0.857, 1.298, 8.655], [2.474, 3.355, 9.841], [5.852, 0.518, 5.473], [2.956, 7.707, 7.207], [3.909, 1.382, 3.202], [8.134, 5.079, 2.194], [8.397, 4.817, 7.088], [3.34, 0.589, 0.422], [4.706, 8.553, 3.588], [6.06, 2.035, 1.017], [0.685, 8.537, 5.498], [6.254, 2.862, 3.821], [8.536, 2.605, 2.332], [9.608, 3.71, 9.737], [3.01, 6.345, 2.994], [3.689, 3.792, 4.804], [9.069, 9.263, 7.924], [0.046, 7.023, 2.765], [5.591, 9.133, 0.704], [8.024, 7.663, 0.475], [7.04, 4.82, 9.701]], "Y": [[4.191, 6.16, 9.914], [1.092, 8.11, 9.971], [7.865, 7.493, 4.796], [8.924, 1.968, 5.857], [5.407, 3.33, 7.65], [6.182, 7.613, 7.598], [2.822, 1.041, 6.218], [1.799, 4.973, 7.257], [1.228, 3.786, 2.936]]}}, "run_times": ["a learned potential's quench at 7 K/ps in LAMMPS, 4 melts to a run, 4 runs (399 atoms): 4,388 to 5,179 s each on 4 vCPUs (AMD EPYC).", "a learned potential's quench of 6 small cells in LAMMPS (81 atoms): 255 s on 4 vCPUs (AMD EPYC).", "r²SCAN relaxation, 6 runs (78 to 81 atoms): 38 to 63 s each on 16 vCPUs (AMD EPYC, Intel Xeon).", "r²SCAN single point, 6 runs (78 to 81 atoms): 6 to 14 s each on 16 vCPUs (AMD EPYC, Intel Xeon).", "HSE06 single point, 6 runs (78 to 81 atoms): 14 to 34 s each on 16 vCPUs (Intel Xeon)."]}